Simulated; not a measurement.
{"material": "P3₁21 Te(10-10) on Pnma GeS(100)", "family": "junctions of semiconductors and insulators", "design": {"substrate": "GeS", "film": "Te", "fit": 1}, "method": "One abrupt interface between two stoichiometric slabs in vacuum, at 0 K, with the film strained to the substrate. Indices are on the axes of each space group's standard setting. Each crystal was relaxed beforehand in r²SCAN+rVV10 in VASP. The learned potential PET-MAD ranked its faces and endings, and with D3 chose the arrangement, and but for magnetic metals and some other magnets set the film's thinning and inner displacements and each slab's far face, which DFT holds as they are. r²SCAN+rVV10 in our DFT code (PAW, 480 eV, dipole correction) relaxed up to 6 Å on each side of the interface, and the same atoms of each slab alone, for up to three pairs of endings. The values are those of the pair with the highest work of separation less the cost of its two cuts, which is the potential's less what the bare slabs gain in DFT. Band edges are those of the unstrained bulk crystals in HSE06, plus any spin–orbit shift from r²SCAN in VASP, lined up by the atoms' potentials in each slab's middle, and followed to the interface along any field there.", "check_against_measurements": {"summary": "The valence offsets were compared with published measurements on 103 pairs, whatever face was measured, and the conduction offsets on 40, many of them derived from measured gaps. They were 0.91 and 0.93 eV off (root mean square). Half of the valence offsets were within 0.38 eV, but 19 missed by over 1 eV, and the worst by 3.9 eV. Sorted afterwards, those with a face that is said to be made neutral by a partly filled plane, or with a warning of a field, did no better than predicting no change, and those with a gap of over 6 eV were about 1.2 eV off. The work and the dipole are unchecked. About a fifth of the library was added after this comparison: most of its magnets, ordered alloys and semimetals, every crystal of over 24 atoms, and those with Pr, Nd or a noble gas.", "properties": {"valence offset": {"bar": "missed, with a mean error in a change of 0.92 eV, against a bar of 0.35 and 1.76 for predicting no change", "least_change_taken_as_resolved": "0.95 eV"}, "conduction offset": {"bar": "missed, with a mean error in a change of 0.70 eV, against a bar of 0.35 and 1.42 for predicting no change", "least_change_taken_as_resolved": "0.95 eV"}}}, "warnings": ["Nothing tests how far the two crystals would react in time, or whether this interface could be grown. Other faces, endings or oxygen contents can give very different values."], "substrate": {"formula": "GeS", "space_group": "Pnma", "lattice_lengths_A": [10.519, 3.602, 4.409], "face": "(100)", "cells_in_the_ending": 1, "outer_planes_before_relaxing": "GeS, GeS at 2.5 Å", "on_the_relaxed_bare_face": "each element's outermost atom lies at a depth of 0.0 Å for Ge and 0.3 Å for S", "hse06_gap_eV": 1.69, "r2scan_rvv10_gap_without_spin_orbit_coupling_eV": 1.3, "spin_orbit_coupling_included": true, "bare_ionisation_energy_eV": 5.16, "bare_electron_affinity_eV": 3.47}, "film": {"formula": "Te", "space_group": "P3_121", "lattice_lengths_A": [4.467, 4.467, 5.95], "face": "(10-10)", "cells_in_the_ending": 1, "outer_planes_before_relaxing": "Te, Te at 1.0 Å, Te at 2.1 Å", "note": "The lattice lengths are the unstrained crystal's, and the bare levels the strained film's.", "hse06_gap_eV": 0.41, "r2scan_rvv10_gap_without_spin_orbit_coupling_eV": 0.34, "spin_orbit_coupling_included": true, "bare_ionisation_energy_eV": 4.71, "bare_electron_affinity_eV": 4.3}, "fit": "3 cells of Te(10-10) on 5 of GeS(100), with [1-210] along [001], in 79.4 Å² and 154 atoms; the film is strained by +0.9% and −1.3% in the plane and +0.0% along its normal", "values": {"valence_offset_eV": 0.44, "conduction_offset_eV": -0.84, "work_of_separation_J_per_m2": 0.32, "shortest_distance_across_A": 3.43, "interface_dipole_eV": -0.01, "alignment": "straddling (type I), with the lower conduction edge in Te and the higher valence edge in Te"}, "standard_errors": {}, "definitions": {"valence_offset_eV": "The film's valence edge less the substrate's.", "conduction_offset_eV": "The film's conduction edge less the substrate's.", "work_of_separation_J_per_m2": "The energy to part the interface into two relaxed slabs, with the film still strained.", "shortest_distance_across_A": "The shortest distance between an atom of the substrate and one of the film.", "interface_dipole_eV": "How far joining raises the film's levels against the substrate's, from where a common vacuum level puts them."}, "search": ["the learned potential PET-MAD, with D3's dispersion, relaxed 32 placings, and has a work of separation of 0.30 J/m² for this one", "GeS ends, before relaxing and in one cell of its face, in GeS, GeS at 2.5 Å", "Te ends, before relaxing and in one cell of its face, in Te, Te at 1.0 Å, Te at 2.1 Å", "Te is chiral, and the search may have laid it in either hand"], "other_endings": [], "bonding": "shortest distance across 3.43 Å (Te–S, the film's atom first); contacts within 1.17 times their covalent radii and 0.7 Å of both atoms' shortest: none", "structure": {"cell_A": [[0.0, 4.409, 0.0], [-18.01, 0.0, 0.0], [0.0, 0.0, 61.44]], "symbols": "Ge S S Ge Ge S S Ge Ge S S Ge Ge S S Ge Ge S S Ge Ge S S Ge Ge S S Ge Ge S S Ge Ge S S Ge Ge S S Ge Ge S S Ge Ge S S Ge Ge S S Ge Ge S S Ge Ge S S Ge Ge S S Ge Ge S S Ge Ge S S Ge Ge S S Ge Ge S S Ge Ge S S Ge Ge S S Ge Ge S S Ge Ge S S Ge Ge S S Ge Te Te Te Te Te Te Te Te Te Te Te Te Te Te Te Te Te Te Te Te Te Te Te Te Te Te Te Te Te Te Te Te Te Te Te Te Te Te Te Te Te Te Te Te Te Te Te Te Te Te Te Te Te Te", "substrate_atoms": 100, "positions_from_the_learned_potential_A": [[-11.71, 2.65, 6.54], [-13.51, 4.25, 6.85], [-11.7, 2.06, 8.88], [-13.5, 0.46, 9.19], [-11.71, 3.83, 11.91], [-13.51, 2.24, 12.2], [-11.71, 0.03, 14.27], [-13.51, 1.63, 14.57], [-11.71, 2.78, 17.17], [-13.51, 4.38, 17.46], [-11.71, 2.17, 19.53], [-13.51, 0.58, 19.83], [-11.71, 3.83, 22.43], [-13.51, 2.24, 22.72], [-11.71, 0.03, 24.79], [-13.51, 1.63, 25.09], [-11.7, 2.69, 27.75], [-13.52, 4.26, 28.09], [-11.71, 2.06, 30.07], [-13.49, 0.46, 30.45], [-8.11, 2.65, 6.54], [-9.9, 4.25, 6.85], [-8.1, 2.06, 8.88], [-9.9, 0.46, 9.19], [-8.1, 3.83, 11.91], [-9.91, 2.24, 12.2], [-8.1, 0.03, 14.27], [-9.91, 1.63, 14.57], [-8.1, 2.78, 17.17], [-9.91, 4.38, 17.46], [-8.1, 2.17, 19.53], [-9.91, 0.58, 19.83], [-8.1, 3.83, 22.43], [-9.91, 2.24, 22.72], [-8.1, 0.03, 24.79], [-9.91, 1.63, 25.09], [-8.09, 2.67, 27.83], [-9.89, 4.27, 28.11], [-8.11, 2.06, 30.19], [-9.92, 0.46, 30.47], [-4.5, 2.65, 6.54], [-6.3, 4.25, 6.85], [-4.5, 2.06, 8.88], [-6.3, 0.46, 9.19], [-4.5, 3.83, 11.91], [-6.3, 2.24, 12.2], [-4.5, 0.03, 14.27], [-6.3, 1.63, 14.57], [-4.5, 2.78, 17.17], [-6.3, 4.38, 17.46], [-4.5, 2.17, 19.53], [-6.3, 0.58, 19.83], [-4.5, 3.83, 22.43], [-6.3, 2.24, 22.72], [-4.5, 0.03, 24.79], [-6.3, 1.63, 25.09], [-4.51, 2.67, 27.79], [-6.3, 4.27, 28.11], [-4.48, 2.06, 30.13], [-6.28, 0.48, 30.48], [-0.9, 2.65, 6.54], [-2.7, 4.25, 6.85], [-0.9, 2.06, 8.88], [-2.7, 0.46, 9.19], [-0.9, 3.83, 11.91], [-2.7, 2.24, 12.2], [-0.9, 0.03, 14.27], [-2.7, 1.63, 14.57], [-0.9, 2.78, 17.17], [-2.7, 4.38, 17.46], [-0.9, 2.17, 19.53], [-2.7, 0.58, 19.83], [-0.9, 3.83, 22.43], [-2.7, 2.24, 22.72], [-0.9, 0.03, 24.79], [-2.7, 1.63, 25.09], [-0.9, 2.68, 27.79], [-2.7, 4.27, 28.07], [-0.92, 2.05, 30.12], [-2.71, 0.43, 30.45], [-15.31, 2.65, 6.54], [-17.11, 4.25, 6.85], [-15.31, 2.06, 8.88], [-17.11, 0.46, 9.19], [-15.31, 3.83, 11.91], [-17.11, 2.24, 12.2], [-15.31, 0.03, 14.27], [-17.11, 1.63, 14.57], [-15.31, 2.78, 17.17], [-17.11, 4.38, 17.46], [-15.31, 2.17, 19.53], [-17.11, 0.58, 19.83], [-15.31, 3.83, 22.43], [-17.11, 2.24, 22.72], [-15.31, 0.03, 24.79], [-17.11, 1.63, 25.09], [-15.33, 2.66, 27.84], [-17.11, 4.27, 28.13], [-15.3, 2.06, 30.19], [-17.12, 0.47, 30.5], [-10.51, 0.43, 54.9], [-8.48, 3.16, 53.99], [-6.48, 0.49, 52.88], [-10.39, 2.7, 50.99], [-8.37, 0.96, 49.98], [-6.36, 2.71, 48.95], [-10.37, 0.5, 47.13], [-8.37, 3.17, 46.11], [-6.36, 0.51, 45.08], [-10.37, 2.71, 43.26], [-8.37, 0.96, 42.24], [-6.36, 2.71, 41.22], [-10.37, 0.5, 39.39], [-8.37, 3.17, 38.37], [-6.34, 0.47, 37.35], [-10.27, 2.68, 35.52], [-8.31, 0.92, 34.4], [-6.28, 2.6, 33.43], [-4.5, 0.43, 54.9], [-2.48, 3.16, 53.99], [-0.48, 0.49, 52.88], [-4.39, 2.7, 50.99], [-2.37, 0.96, 49.98], [-0.36, 2.71, 48.95], [-4.36, 0.5, 47.13], [-2.37, 3.17, 46.11], [-0.36, 0.51, 45.08], [-4.36, 2.71, 43.26], [-2.37, 0.96, 42.24], [-0.36, 2.71, 41.22], [-4.36, 0.5, 39.39], [-2.37, 3.17, 38.37], [-0.35, 0.49, 37.36], [-4.26, 2.68, 35.4], [-2.24, 0.98, 34.31], [-0.15, 2.63, 33.42], [-16.51, 0.43, 54.9], [-14.48, 3.16, 53.99], [-12.48, 0.49, 52.88], [-16.4, 2.7, 50.99], [-14.37, 0.96, 49.98], [-12.37, 2.71, 48.95], [-16.37, 0.5, 47.13], [-14.37, 3.17, 46.11], [-12.37, 0.51, 45.08], [-16.37, 2.71, 43.26], [-14.37, 0.96, 42.24], [-12.37, 2.71, 41.22], [-16.37, 0.5, 39.39], [-14.37, 3.17, 38.37], [-12.36, 0.48, 37.36], [-16.28, 2.71, 35.5], [-14.29, 0.97, 34.41], [-12.24, 2.64, 33.51]], "relaxed_positions_A": [[-11.71, 2.65, 6.54], [-13.51, 4.25, 6.85], [-11.7, 2.06, 8.88], [-13.5, 0.46, 9.19], [-11.71, 3.83, 11.91], [-13.51, 2.24, 12.2], [-11.71, 0.03, 14.27], [-13.51, 1.63, 14.57], [-11.71, 2.78, 17.17], [-13.51, 4.38, 17.46], [-11.71, 2.17, 19.53], [-13.51, 0.58, 19.83], [-11.71, 3.83, 22.43], [-13.51, 2.24, 22.72], [-11.71, 0.03, 24.79], [-13.51, 1.63, 25.09], [-11.7, 2.7, 27.73], [-13.52, 4.28, 28.08], [-11.71, 2.07, 30.05], [-13.49, 0.47, 30.42], [-8.11, 2.65, 6.54], [-9.9, 4.25, 6.85], [-8.1, 2.06, 8.88], [-9.9, 0.46, 9.19], [-8.1, 3.83, 11.91], [-9.91, 2.24, 12.2], [-8.1, 0.03, 14.27], [-9.91, 1.63, 14.57], [-8.1, 2.78, 17.17], [-9.91, 4.38, 17.46], [-8.1, 2.17, 19.53], [-9.91, 0.58, 19.83], [-8.1, 3.83, 22.43], [-9.91, 2.24, 22.72], [-8.1, 0.03, 24.79], [-9.91, 1.63, 25.09], [-8.1, 2.68, 27.82], [-9.89, 4.28, 28.1], [-8.11, 2.07, 30.18], [-9.93, 0.47, 30.45], [-4.5, 2.65, 6.54], [-6.3, 4.25, 6.85], [-4.5, 2.06, 8.88], [-6.3, 0.46, 9.19], [-4.5, 3.83, 11.91], [-6.3, 2.24, 12.2], [-4.5, 0.03, 14.27], [-6.3, 1.63, 14.57], [-4.5, 2.78, 17.17], [-6.3, 4.38, 17.46], [-4.5, 2.17, 19.53], [-6.3, 0.58, 19.83], [-4.5, 3.83, 22.43], [-6.3, 2.24, 22.72], [-4.5, 0.03, 24.79], [-6.3, 1.63, 25.09], [-4.5, 2.68, 27.77], [-6.3, 4.28, 28.09], [-4.49, 2.07, 30.12], [-6.28, 0.48, 30.44], [-0.9, 2.65, 6.54], [-2.7, 4.25, 6.85], [-0.9, 2.06, 8.88], [-2.7, 0.46, 9.19], [-0.9, 3.83, 11.91], [-2.7, 2.24, 12.2], [-0.9, 0.03, 14.27], [-2.7, 1.63, 14.57], [-0.9, 2.78, 17.17], [-2.7, 4.38, 17.46], [-0.9, 2.17, 19.53], [-2.7, 0.58, 19.83], [-0.9, 3.83, 22.43], [-2.7, 2.24, 22.72], [-0.9, 0.03, 24.79], [-2.7, 1.63, 25.09], [-0.9, 2.69, 27.76], [-2.7, 4.28, 28.06], [-0.92, 2.05, 30.11], [-2.71, 0.45, 30.42], [-15.31, 2.65, 6.54], [-17.11, 4.25, 6.85], [-15.31, 2.06, 8.88], [-17.11, 0.46, 9.19], [-15.31, 3.83, 11.91], [-17.11, 2.24, 12.2], [-15.31, 0.03, 14.27], [-17.11, 1.63, 14.57], [-15.31, 2.78, 17.17], [-17.11, 4.38, 17.46], [-15.31, 2.17, 19.53], [-17.11, 0.58, 19.83], [-15.31, 3.83, 22.43], [-17.11, 2.24, 22.72], [-15.31, 0.03, 24.79], [-17.11, 1.63, 25.09], [-15.32, 2.67, 27.82], [-17.11, 4.28, 28.11], [-15.3, 2.07, 30.18], [-17.12, 0.48, 30.46], [-10.48, 0.43, 54.83], [-8.45, 3.16, 53.92], [-6.45, 0.49, 52.81], [-10.36, 2.7, 50.92], [-8.34, 0.96, 49.91], [-6.33, 2.72, 48.88], [-10.33, 0.51, 47.06], [-8.34, 3.17, 46.04], [-6.33, 0.51, 45.02], [-10.33, 2.71, 43.19], [-8.34, 0.96, 42.17], [-6.33, 2.72, 41.15], [-10.33, 0.51, 39.32], [-8.34, 3.17, 38.31], [-6.32, 0.5, 37.29], [-10.28, 2.69, 35.49], [-8.31, 0.91, 34.4], [-6.3, 2.62, 33.42], [-4.47, 0.43, 54.83], [-2.44, 3.16, 53.92], [-0.44, 0.49, 52.81], [-4.36, 2.7, 50.92], [-2.33, 0.96, 49.91], [-0.33, 2.72, 48.88], [-4.33, 0.51, 47.06], [-2.33, 3.17, 46.04], [-0.33, 0.51, 45.02], [-4.33, 2.71, 43.19], [-2.33, 0.96, 42.17], [-0.33, 2.72, 41.15], [-4.33, 0.51, 39.32], [-2.33, 3.17, 38.31], [-0.32, 0.51, 37.3], [-4.27, 2.7, 35.37], [-2.25, 0.97, 34.31], [-0.18, 2.66, 33.4], [-16.48, 0.43, 54.83], [-14.45, 3.16, 53.92], [-12.45, 0.49, 52.81], [-16.36, 2.7, 50.92], [-14.34, 0.96, 49.91], [-12.33, 2.72, 48.88], [-16.34, 0.51, 47.06], [-14.34, 3.17, 46.04], [-12.33, 0.51, 45.02], [-16.34, 2.71, 43.19], [-14.34, 0.96, 42.17], [-12.33, 2.72, 41.15], [-16.34, 0.51, 39.32], [-14.34, 3.17, 38.31], [-12.33, 0.51, 37.29], [-16.29, 2.72, 35.46], [-14.3, 0.95, 34.41], [-12.26, 2.66, 33.49]], "largest_force_eV_per_A": 0.034}, "run_times": ["structure search with the learned potential PET-MAD and D3 (154 atoms): 274 s on 16 vCPUs (AMD EPYC).", "r²SCAN+rVV10 potentials and edges of a bulk crystal in our DFT code, 2 runs (3 to 8 atoms): 4 to 6 s each on 16 vCPUs (AMD EPYC, Intel Xeon).", "HSE06 band edges of a bulk crystal in our DFT code, 2 runs (3 to 8 atoms): 6 to 7 s each on 16 vCPUs (AMD EPYC).", "r²SCAN+rVV10 relaxation of a slab in our DFT code, 3 runs (54 to 154 atoms): 150 to 469 s each on 16 vCPUs (Intel Xeon).", "r²SCAN+rVV10 single point of a slab in our DFT code, 3 runs (54 to 154 atoms): 127 to 389 s each on 16 vCPUs (AMD EPYC, Intel Xeon)."]}